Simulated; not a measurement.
{"film": "amorphous In–Al–Zn oxide (In:Al:Zn = 3:1:2)", "defect": "an oxygen vacancy", "series": "Oxygen vacancies in amorphous In–Al–Zn oxide (In:Al:Zn = 3:1:2), from site to site", "method": "Plane-wave PAW DFT in our DFT code, at the one k-point (¼, ¼, ¼) and at the film's own fixed lattice. r²SCAN found the structures, with the middle of a smooth cutoff at 330 eV in the searches and then at 540 eV. HSE06, DD-PBE0 and HISS are single points at those structures, at 510 eV. DD-PBE0 has 1/ε∞ = 0.274 of exact exchange, by the film's calculated ε∞, and HISS is a double range-separated hybrid. An even number of electrons was relaxed without spin, and then tested for a lower magnetic state in r²SCAN, but in the hybrids only at saddles with a narrow gap. \"HSE06, relaxed\" is no single point, but has each structure converged again in HSE06. At each charge DFT relaxed starting structures about the site, and for a full shell that stayed there a learned potential proposed more. The lowest form at the site was taken, which needn't be the lowest in the cell. Where hops were searched, it then settled, step by step, into any lower minimum that it reaches with its electrons kept, either over less than 0.2 eV or, if that minimum is no hop away, by a way no higher than its lowest hop. Values are for the settled form unless they say otherwise. A vacancy lies at that O site of the perfect film which is left over when all O are matched to those by the least movement, so it can move while trapped electrons stay on some of the same metals. An ionised one often settles at another site, and its main level then includes that move. Annealing, which wasn't done, would let an ionised one find lower sites and the glass close up further about it, and so raise its levels. Where no other start held two electrons, some moved metals or an O by 1 to 3 Å to make room for them, and how fast such a form arises is unknown. A hop moves an O or H by over 1.5 Å to another site, or changes what an H is bonded to. It keeps any trapped electrons at every minimum and saddle on its way, and in r²SCAN has a barrier back of at least 0.15 eV. Its barrier is r²SCAN's highest saddle over the start, with no zero-point energy or correction for images. Where it has several, those within 0.1 eV of that one were tested too, and some lower ones, as where its prefactor is large. Its rate adds the waiting time over any of them that lengthens the wait by a quarter or more in some method. An untested one may still be the slowest. A rate is along that one way, and counts no time in any minimum but the start. A hop's end may fall further. A single hop may be undone, so these aren't the activation energies of diffusion. Climbing-image nudged elastic bands (NEBs) ran towards the likeliest neighbouring minima. A saddle was sought at each hump, and any that converged was relaxed down both sides, until saddles, or NEBs with no hump, joined the two ends, or a few rounds had run. The lowest hops found are given, with each sort of end in turn. Rates are from harmonic transition-state theory with quantum modes and no thermal expansion, times Skodje and Truhlar's tunnelling factor for a parabolic barrier. A prefactor is one saddle's rate divided by exp(−barrier/kT), so it includes the zero-point energy, which the barrier leaves out. Every method's rate has r²SCAN's prefactor, in which any other mode within 15 cm⁻¹ of zero counts as 15. The modes are the whole cell's, at the lower cutoff. Structures and charges are r²SCAN's. A metal counts as bonded to O and to H within 2.65 and 2.45 Å for In, 2.35 and 2.2 Å for Al and 2.5 and 2.25 Å for Zn. A bond to O is broken or made if it passes that by 0.15 Å on both sides. Coordinates are in Å from the O, the vacant site, the H or the middle of two H.", "film's_making": "The film is modelled by 6 cubic and periodic cells of 154 atoms, with no surface and no hydrogen of their own. They're fully oxidised (In at +3, Al at +3, Zn at +2), so no cation dopes them, and they have no carriers. A learned potential cooled each from a melt, at 30 K/ps from 1,900 to 700 K, at no pressure. Its cations began mixed at random, and cells so small can't show whether they would separate. r²SCAN relaxed the cells to zero pressure, though a cube keeps a shear stress, mostly of 1 to 2 GPa, and aged them: it put a vacancy (neutral, and +2) or a proton at each O, or a hydride beside each metal atom, relaxed, undid that and relaxed again, and kept forms that were over 0.04 eV lower with no O–O or metal–metal bond. A wider search can still find lower ones. A sputtered or ALD film isn't made so, and its structure may differ.", "known_errors": "A random sample of defects was repeated, across some tens of amorphous oxides of In or Sn with various other cations. At the same structures, 55 r²SCAN barriers differed in VASP by 0.04 eV (root mean square; 5% of their mean). Against the RPA at the same structures, 227 barriers differed by 14% of their mean in r²SCAN, 8% in HSE06, 7% in DD-PBE0 and 18% in HISS (root mean squares). On average r²SCAN's were 7% lower, and HISS's 7% higher. The following tests are of the same methods in amorphous In–Ga–Zn oxides, and not in this film. At 34 sites r²SCAN's search was repeated with twice the effort and another seed. Of their 50 lowest barriers, 37 stayed within 0.05 eV. The rest moved by a median of 24%, and three several-fold, mostly as the defect began in another form. At the full cutoff and with opposite finite differences, 12 hops' r²SCAN prefactors moved by 0.08 of a decade (root mean square; 20%), but the harmonic approximation itself wasn't tested. Converged again in cells eight times as large, in r²SCAN at the lower cutoff, 61 barriers moved by 0.10 eV (root mean square; 12% of their mean), and most where the defect rearranges the film widely. Nine more had saddles whose filled level lay over r²SCAN's conduction edge or within 0.3 eV of it, and at least four of those ionised. Even with their electrons kept at the defect, the nine fell by 25% on average (17% in HSE06 at those structures), and two by over 75%. ", "lab_check": "Nothing that this method gives for defects in this film has been checked against measurements. Against six measured amorphous oxides with Sn or Mg, HSE06's gaps were on average 31% too narrow, and HISS's and DD-PBE0's 12 and 15% off (root mean squares). What follows is of the same method in oxides of In, Ga and Zn alone. We found no measured barrier or rate that is known to be this defect's, so these values are unchecked. Models of films' anneals and transistors' drift that were built on like calculations have missed their tests against measurements.", "cell": {"atoms": "In33 Al11 Zn22 O88", "side_Å": 12.46, "film's_density_g/cm³": 5.88}, "site": "cell 4, site 138 (In3Zn), an O that was chosen at random, apart from its cell's others", "charges": [{"charge": "+2", "start": {"vacant_O_site_in_the_perfect_film": {"its_metals_(and_how_many_O_each_has)": "In at 2.07 Å (5 O), In at 2.13 Å (6 O), Zn at 2.17 Å (5 O), In at 2.53 Å (6 O)", "Bader_charge_e": -1.28, "electron's_potential_energy_over_the_mean_at_O_eV": 0.2}}, "search": "20 relaxations at neighbouring places, 60 NEBs and 61 saddles", "hops": [{"hop": "the vacancy moves", "saddles_on_the_way": 5, "at_the_highest": "a rearrangement on the way", "film's_change": {"furthest_move": "O by 2.44 Å", "move_over_0.5_Å": "11 O, 2 In, 3 Zn and 2 Al", "bonds_broken": "3 In–O, 1 Al–O and 5 Zn–O", "bonds_made": "4 In–O, 1 Al–O and 3 Zn–O"}, "saddle": {"its_unstable_mode_moves_most": "O", "moving_O's_metals": "Al at 1.67 Å (4 O), Zn at 1.81 Å (4 O)", "atoms_within_3.5_Å_of_the_moving_O_xyz": "O 0.00 0.00 0.00; Al 0.81 -1.46 -0.05; Zn -1.35 1.15 -0.34; O 2.54 -1.19 0.18; O 0.51 -2.41 -1.56; O -0.65 2.68 1.01; Zn -2.63 -1.17 0.61; O 0.41 -2.74 1.10; O -2.60 -0.87 -1.31; O -2.79 0.76 1.07; Zn 1.05 2.90 0.15; O -0.25 0.06 3.13; In -1.53 1.59 2.57; O 2.46 2.27 -0.97", "imaginary_wavenumber_cm⁻¹": 105}, "end": {"metals_about_the_emptied_site": "AlZn2"}, "end_over_the_start_eV": {"r²SCAN": 0.32, "HSE06": 0.42, "DD-PBE0": 0.44, "HISS": 0.51, "HSE06, relaxed": 0.41}, "barrier_eV": {"r²SCAN": 0.69, "HSE06": 0.77, "DD-PBE0": 0.78, "HISS": 0.75, "HSE06, relaxed": 0.79}, "barrier's_range_across_methods": {"eV": 0.1, "percent_of_their_mean": 13}, "zero-point_change_eV": 0.01, "rates": {"100 °C": {"prefactor_THz": 1.6, "log10_of_the_rate_per_second": {"r²SCAN": 2.9, "HSE06": 1.8, "DD-PBE0": 1.6, "HISS": 2.1, "HSE06, relaxed": 1.6}, "range_in_decades": 1.3}, "250 °C": {"prefactor_THz": 1.8, "log10_of_the_rate_per_second": {"r²SCAN": 5.6, "HSE06": 4.8, "DD-PBE0": 4.7, "HISS": 5.1, "HSE06, relaxed": 4.7}, "range_in_decades": 1.0}, "400 °C": {"prefactor_THz": 2.0, "log10_of_the_rate_per_second": {"r²SCAN": 7.1, "HSE06": 6.5, "DD-PBE0": 6.4, "HISS": 6.7, "HSE06, relaxed": 6.4}, "range_in_decades": 0.7}}}, {"hop": "the vacancy moves", "saddles_on_the_way": 3, "at_the_highest": "a rearrangement on the way", "film's_change": {"furthest_move": "O by 2.38 Å", "move_over_0.5_Å": "12 O, 2 In, 2 Al and 2 Zn", "bonds_broken": "4 In–O, 2 Al–O and 4 Zn–O", "bonds_made": "4 In–O, 2 Al–O and 2 Zn–O"}, "saddle": {"its_unstable_mode_moves_most": "Al", "moving_O's_metals": "Al at 1.74 Å (4 O), In at 2.01 Å (4 O)", "atoms_within_3.5_Å_of_the_moving_O_xyz": "O 0.00 0.00 0.00; Al 0.52 0.16 -1.65; In 0.99 -1.39 1.06; Al 0.90 1.56 1.62; O -0.82 1.46 1.95; Zn -1.76 -0.25 1.90; O 2.28 -0.06 -1.52; O 0.10 1.75 -2.20; O 1.92 0.15 2.09; O 0.07 -1.18 -2.70; O -2.63 -1.37 0.51; O -0.32 -1.43 2.72; O 2.01 2.48 0.60; Zn -1.69 2.14 -1.81; O 0.29 -3.27 0.63; Zn -3.21 -0.26 -1.04", "imaginary_wavenumber_cm⁻¹": 162}, "end": {"metals_about_the_emptied_site": "In3Zn"}, "end_over_the_start_eV": {"r²SCAN": 0.04, "HSE06": -0.01, "DD-PBE0": -0.01, "HISS": -0.04, "HSE06, relaxed": -0.02}, "barrier_eV": {"r²SCAN": 1.13, "HSE06": 1.19, "DD-PBE0": 1.22, "HISS": 1.29, "HSE06, relaxed": 1.19}, "barrier's_range_across_methods": {"eV": 0.16, "percent_of_their_mean": 14}, "zero-point_change_eV": -0.04, "rates": {"100 °C": {"prefactor_THz": 280.0, "log10_of_the_rate_per_second": {"r²SCAN": -0.8, "HSE06": -1.7, "DD-PBE0": -2.0, "HISS": -3.0, "HSE06, relaxed": -1.6}, "range_in_decades": 2.2}, "250 °C": {"prefactor_THz": 260.0, "log10_of_the_rate_per_second": {"r²SCAN": 3.5, "HSE06": 2.9, "DD-PBE0": 2.7, "HISS": 1.9, "HSE06, relaxed": 3.0}, "range_in_decades": 1.6}, "400 °C": {"prefactor_THz": 250.0, "log10_of_the_rate_per_second": {"r²SCAN": 5.9, "HSE06": 5.5, "DD-PBE0": 5.3, "HISS": 4.7, "HSE06, relaxed": 5.5}, "range_in_decades": 1.2}}}, {"hop": "the vacancy moves", "saddles_on_the_way": 3, "film's_change": {"furthest_move": "O by 2.34 Å", "move_over_0.5_Å": "16 O, 3 Al, 2 In and 4 Zn", "bonds_broken": "2 In–O, 4 Al–O and 6 Zn–O", "bonds_made": "6 In–O, 3 Al–O and 3 Zn–O"}, "saddle": {"its_unstable_mode_moves_most": "O", "moving_O's_metals": "Zn at 1.89 Å (4 O), Zn at 1.91 Å (4 O), In at 2.01 Å (5 O)", "atoms_within_3.5_Å_of_the_moving_O_xyz": "O 0.00 0.00 0.00; Zn -1.81 -0.19 -0.49; Zn 0.53 -1.81 -0.32; In 1.10 1.30 1.07; O -1.48 -2.13 0.10; O 2.45 -0.29 1.06; O -0.30 2.85 0.85; O -2.68 1.65 -0.30; O -2.23 0.17 -2.34; O 1.88 -1.98 -1.81; O 2.32 2.47 -0.13; Al 2.37 -0.39 -2.52", "imaginary_wavenumber_cm⁻¹": 87}, "end": {"metals_about_the_emptied_site": "InAlZn2"}, "end_over_the_start_eV": {"r²SCAN": -0.41, "HSE06": -0.57, "DD-PBE0": -0.59, "HISS": -0.75, "HSE06, relaxed": -0.56}, "barrier_eV": {"r²SCAN": 1.17, "HSE06": 1.08, "DD-PBE0": 1.06, "HISS": 0.98, "HSE06, relaxed": 1.06}, "barrier's_range_across_methods": {"eV": 0.19, "percent_of_their_mean": 18}, "zero-point_change_eV": 0.05, "other_saddles_that_slow_it": [{"over_r²SCAN's_highest_eV": {"r²SCAN": -0.04, "HSE06": 0.12, "DD-PBE0": 0.16, "HISS": 0.32}, "imaginary_wavenumber_cm⁻¹": 162, "zero-point_change_eV": -0.04, "prefactor_THz": {"100 °C": 280.0, "250 °C": 260.0, "400 °C": 250.0}}], "rates": {"100 °C": {"prefactor_THz": 8.2, "log10_of_the_rate_per_second": {"r²SCAN": -2.9, "HSE06": -2.0, "DD-PBE0": -2.1, "HISS": -3.1, "HSE06, relaxed": -1.8}, "range_in_decades": 1.3}, "250 °C": {"prefactor_THz": 13.0, "log10_of_the_rate_per_second": {"r²SCAN": 1.9, "HSE06": 2.5, "DD-PBE0": 2.5, "HISS": 1.9, "HSE06, relaxed": 2.7}, "range_in_decades": 0.8}, "400 °C": {"prefactor_THz": 16.0, "log10_of_the_rate_per_second": {"r²SCAN": 4.5, "HSE06": 5.0, "DD-PBE0": 5.0, "HISS": 4.7, "HSE06, relaxed": 5.1}, "range_in_decades": 0.6}}, "notes": ["Its rates count the other saddle given too, while the barrier and the prefactor beside them are those of r²SCAN's highest alone. A height over it is from single points at both saddles, as the search left them, with spin tested only at a narrow gap. Relaxed HSE06 takes HSE06's."]}]}, {"charge": "0", "start": {"vacant_O_site_in_the_perfect_film": {"its_metals_(and_how_many_O_each_has)": "In at 2.07 Å (5 O), In at 2.13 Å (6 O), Zn at 2.17 Å (5 O), In at 2.53 Å (6 O)", "Bader_charge_e": -1.28, "electron's_potential_energy_over_the_mean_at_O_eV": 0.2}, "trapped_electrons": {"of_the_highest_filled_level": "In with 3 O has 24% (and gains 0.71 e), In with 5 O has 14% (and gains 0.38 e)", "closest_of_those_metals": "In–In at 2.76 Å, against 3.39 in the perfect film"}}, "search": "12 relaxations at neighbouring places, 24 NEBs and 23 saddles", "ionising": "It can give electrons to the conduction band. In r²SCAN the lowest such way found has its top 1.09 eV over the start. That is only an upper bound, and has no rate, since the band lies well over its true edge at this k-point. That way is lower than any hop that was found at this charge, so in r²SCAN it would probably ionise first.", "hops": [{"hop": "the vacancy moves", "saddles_on_the_way": 1, "film's_change": {"furthest_move": "O by 2.47 Å", "move_over_0.5_Å": "3 O, 1 In and 1 Zn", "bonds_broken": "4 In–O and 2 Zn–O", "bonds_made": "3 In–O, 1 Al–O and 2 Zn–O"}, "saddle": {"its_unstable_mode_moves_most": "O", "moving_O's_metals": "Zn at 2.09 Å (5 O), In at 2.13 Å (4 O), In at 2.27 Å (5 O), In at 2.30 Å (5 O)", "atoms_within_3.5_Å_of_the_moving_O_xyz": "O 0.00 0.00 0.00; Zn 0.42 0.22 -2.04; In 0.37 1.17 1.74; In 0.71 -2.14 0.32; In -2.25 -0.26 0.38; O 0.82 -1.79 -1.80; O -1.40 -2.31 0.57; O -0.69 2.02 -2.03; O -0.46 2.89 0.75; O 2.25 -1.49 1.66; O -2.97 0.24 -1.49; Al -0.10 3.22 -0.92", "imaginary_wavenumber_cm⁻¹": 40}, "end": {"trapped_electrons": {"of_the_highest_filled_level": "In with 4 O has 17% (and gains 0.58 e), In with 4 O has 15% (and gains 0.47 e)", "closest_of_those_metals": "In–In at 2.85 Å, against 3.58 in the perfect film"}, "metals_about_the_emptied_site": "In4"}, "end_over_the_start_eV": {"r²SCAN": 0.2, "HSE06": 0.19, "DD-PBE0": 0.21, "HISS": 0.25, "HSE06, relaxed": 0.19}, "barrier_eV": {"r²SCAN": 1.24, "HSE06": 1.43, "DD-PBE0": 1.53, "HISS": 1.82, "HSE06, relaxed": 1.44}, "barrier's_range_across_methods": {"eV": 0.58, "percent_of_their_mean": 39}, "zero-point_change_eV": -0.05, "rates": {"100 °C": {"prefactor_THz": 16.0, "log10_of_the_rate_per_second": {"DD-PBE0": -7.4, "HISS": -11.3}, "range_in_decades": 3.9}, "250 °C": {"prefactor_THz": 13.0, "log10_of_the_rate_per_second": {"DD-PBE0": -1.6, "HISS": -4.4}, "range_in_decades": 2.8}, "400 °C": {"prefactor_THz": 12.0, "log10_of_the_rate_per_second": {"DD-PBE0": 1.6, "HISS": -0.5}, "range_in_decades": 2.2}}, "notes": ["At the saddle, in r²SCAN, HSE06 and relaxed HSE06, the highest filled level lies over the conduction edge or within 0.3 eV of it, so in a larger cell the band may take its electrons."]}], "notes": ["The search went on past any minimum in which its electrons stayed on the same two metals, or in the same lone pair of a Sn, Sb or Ge, and counted that as its own site."]}], "note_on_the_runs": "A run of rough relaxations has up to four, with the time of all and the steps of the longest.", "run_times": ["rough r²SCAN relaxations of a search, in our DFT code, 9 runs (153 atoms): 388 to 1,417 s each on 4 vCPUs (AMD EPYC, Intel Xeon).", "rough r²SCAN bands, with their saddles and descents, in our DFT code, 84 runs (153 atoms): 170 to 5,907 s each on 4 vCPUs (AMD EPYC, AMD EPYC 9755, Intel Xeon).", "r²SCAN saddle search and single point, in our DFT code, 5 runs (153 atoms): 133 to 263 s each on 8 vCPUs (AMD EPYC, AMD EPYC 9755).", "single points in HSE06, DD-PBE0, HISS, with the search for lower states, in our DFT code, 8 runs (153 atoms): 35 to 88 s each on one H100.", "HSE06 saddle search and single point, in our DFT code, 4 runs (153 atoms): 26 to 30 s each on one H100.", "r²SCAN relaxation and single point, in our DFT code, 4 runs (153 atoms): 169 to 215 s each on 8 vCPUs (AMD EPYC 9755).", "HSE06 relaxation and single point, in our DFT code, 4 runs (153 atoms): 21 to 25 s each on one H100.", "the whole cell's rough r²SCAN force constants, by finite differences, in our DFT code, 7 runs (153 atoms): 135 to 230 s each on one H100.", "single points in r²SCAN, HSE06, DD-PBE0, HISS, with the search for lower states, in our DFT code, 4 runs (153 atoms): 37 to 56 s each on one H100."]}